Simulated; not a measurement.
{"material": "Pbca ZnAs(010) on P-4m2 InGaSb₂(100) [zincblende (110)]", "family": "junctions of semiconductors and insulators", "design": {"substrate": "InGaSb2", "film": "ZnAs", "fit": 1}, "method": "One abrupt interface between two stoichiometric slabs in vacuum, at 0 K, with the film strained to the substrate. Indices are on the axes of each space group's standard setting. Each crystal was relaxed beforehand in r²SCAN+rVV10 in VASP. The learned potential PET-MAD ranked its faces and endings, and with D3 chose the arrangement, and but for magnetic metals and some other magnets set the film's thinning and inner displacements and each slab's far face, which DFT holds as they are. r²SCAN+rVV10 in our DFT code (PAW, 480 eV, dipole correction) relaxed up to 6 Å on each side of the interface, and the same atoms of each slab alone, for up to three pairs of endings. The values are those of the pair with the highest work of separation less the cost of its two cuts, which is the potential's less what the bare slabs gain in DFT. Band edges are those of the unstrained bulk crystals in HSE06, plus any spin–orbit shift, lined up by the atoms' potentials in each slab's middle, and followed to the interface along any field there. The spin–orbit shifts of InGaSb₂ are HSE06's own, on that build. They're how far the whole zone's edges move, against the mean potential, when the coupling is turned on. The spin–orbit shifts of ZnAs are from r²SCAN in VASP.", "check_against_measurements": {"summary": "The valence offsets were compared with published measurements on 103 pairs, whatever face was measured, and the conduction offsets on 40, many of them derived from measured gaps. They were 0.91 and 0.93 eV off (root mean square). Half of the valence offsets were within 0.38 eV, but 19 missed by over 1 eV, and the worst by 3.9 eV. Sorted afterwards, those with a face that is said to be made neutral by a partly filled plane, or with a warning of a field, did no better than predicting no change, and those with a gap of over 6 eV were about 1.2 eV off. The work and the dipole are unchecked. About a fifth of the library was added after this comparison: most of its magnets, ordered alloys and semimetals, every crystal of over 24 atoms, and those with Pr, Nd or a noble gas.", "properties": {"valence offset": {"bar": "missed, with a mean error in a change of 0.92 eV, against a bar of 0.35 and 1.76 for predicting no change", "least_change_taken_as_resolved": "0.95 eV"}, "conduction offset": {"bar": "missed, with a mean error in a change of 0.70 eV, against a bar of 0.35 and 1.42 for predicting no change", "least_change_taken_as_resolved": "0.95 eV"}}}, "warnings": ["Under this face, InGaSb₂'s ordered cell has planes with unlike shares of In and Ga, where a random alloy's are alike. So its bare levels and the values belong to this ordering and ending, and needn't be the alloy's.", "InGaSb₂ is a small ordered cell, which stands for a crystal whose mixed atoms are usually disordered. Its gap and band edges may differ from a random one's by a few tenths of an eV.", "Nothing tests how far the two crystals would react in time, or whether this interface could be grown. Other faces, endings or oxygen contents can give very different values."], "caution": "Some of these results are doubtful; see the notes after them.", "substrate": {"formula": "InGaSb2", "space_group": "P-4m2", "lattice_lengths_A": [4.445, 4.445, 6.388], "face": "(100)", "cells_in_the_ending": 1, "outer_planes_before_relaxing": "GaSb, InSb at 2.2 Å", "on_the_relaxed_bare_face": "each element's outermost atom lies at a depth of 0.0 Å for Sb, 0.9 Å for Ga and 2.4 Å for In", "hse06_gap_eV": 0.08, "r2scan_rvv10_gap_without_spin_orbit_coupling_eV": 0.06, "spin_orbit_coupling_included": true, "bare_ionisation_energy_eV": 4.56, "bare_electron_affinity_eV": 4.47}, "film": {"formula": "ZnAs", "space_group": "Pbca", "lattice_lengths_A": [5.661, 7.215, 7.531], "face": "(010)", "cells_in_the_ending": 1, "outer_planes_before_relaxing": "Zn₂, As₂ at 0.3 Å, As₂ at 1.4 Å, Zn₂ at 1.7 Å", "on_the_relaxed_bare_face": "each element's outermost atom lies at a depth of 0.0 Å for As and 0.7 Å for Zn", "note": "The lattice lengths are the unstrained crystal's, and the bare levels the strained film's.", "hse06_gap_eV": 0.91, "r2scan_rvv10_gap_without_spin_orbit_coupling_eV": 0.78, "spin_orbit_coupling_included": true, "bare_ionisation_energy_eV": 4.82, "bare_electron_affinity_eV": 3.92}, "fit": "2 cells of ZnAs(010) on 3 of InGaSb₂(100), with [001] along [011], in 85.2 Å² and 172 atoms; the film is strained by +3.4% and −3.4% in the plane and +0.5% along its normal", "values": {"valence_offset_eV": -0.34, "conduction_offset_eV": 0.49, "work_of_separation_J_per_m2": 0.73, "shortest_distance_across_A": 2.4, "interface_dipole_eV": -0.07, "alignment": "straddling (type I), with the lower conduction edge in InGaSb₂ and the higher valence edge in InGaSb₂"}, "standard_errors": {"valence_offset_eV": 0.04, "conduction_offset_eV": 0.04, "interface_dipole_eV": 0.12, "shortest_distance_across_A": 0.1}, "definitions": {"valence_offset_eV": "The film's valence edge less the substrate's.", "conduction_offset_eV": "The film's conduction edge less the substrate's.", "work_of_separation_J_per_m2": "The energy to part the interface into two relaxed slabs, with the film still strained.", "shortest_distance_across_A": "The shortest distance between an atom of the substrate and one of the film.", "interface_dipole_eV": "How far joining raises the film's levels against the substrate's, from where a common vacuum level puts them.", "standard_errors": "Rough allowances for tied endings, a field in a slab, charge in r²SCAN's bands or a semimetal's gap on the k-mesh. They aren't statistical, and leave out the method's own error."}, "search": ["the learned potential PET-MAD, with D3's dispersion, relaxed 32 placings of 2 pairs of endings, and has a work of separation of 0.75 J/m² for this one", "InGaSb₂ ends, before relaxing and in one cell of its face, in GaSb, InSb at 2.2 Å", "ZnAs ends, before relaxing and in one cell of its face, in Zn₂, As₂ at 0.3 Å, As₂ at 1.4 Å, Zn₂ at 1.7 Å", "InGaSb₂'s indices are on its ordered cell's axes, and its (100) is the (110) face of its parent zincblende"], "other_endings": ["in the same DFT with InGaSb₂ ending in InSb, GaSb at 2.2 Å, which ranks 0.01 J/m² behind: valence offset −0.25 eV, conduction offset +0.58 eV, dipole +0.17 eV and work of separation 0.73 J/m², with a bare ionisation energy of 4.41 eV for InGaSb₂ and Zn–Sb nearest across (its joined cell's furthest atom, of Sb, moved 0.39 Å)", "another pair of endings ties with the first, in this ranking or in the potential's alone, so its values could have come first"], "bonding": "shortest distance across 2.40 Å (Zn–Ga, the film's atom first); contacts within 1.17 times their covalent radii and 0.7 Å of both atoms' shortest: Zn–Ga 1.2 per nm² at 2.40 Å, Zn–Sb 2.3 per nm² at 2.55–2.65 Å, As–Ga 2.3 per nm² at 2.57–2.61 Å, As–Sb 1.2 per nm² at 2.80 Å", "structure": {"cell_A": [[4.445, 6.388, 0.0], [-8.889, 6.388, 0.0], [0.0, 0.0, 60.48]], "symbols": "In Sb Ga Sb In Sb Ga Sb In Sb Ga Sb In Sb Ga Sb In Sb Ga Sb In Sb Ga Sb In Sb Ga Sb In Sb Ga Sb In Sb Ga Sb In Sb Ga Sb In Sb Ga Sb In Sb Ga Sb In Sb Ga Sb In Sb Ga Sb In Sb Ga Sb Zn Zn As As As As Zn Zn Zn Zn As As As As Zn Zn Zn Zn As As As As Zn Zn Zn Zn As As As As Zn Zn Zn Zn As As As As Zn Zn Zn Zn As As As As Zn Zn Zn Zn As As As As Zn Zn Zn Zn As As As As Zn Zn Zn Zn As As As As Zn Zn Zn Zn As As As As Zn Zn Zn Zn As As As As Zn Zn Zn Zn As As As As Zn Zn Zn Zn As As As As Zn Zn Zn Zn As As As As Zn Zn", "substrate_atoms": 60, "positions_from_the_learned_potential_A": [[-4.45, 5.94, 8.14], [-2.23, 10.85, 7.39], [-2.22, 9.63, 9.77], [-4.44, 8.14, 9.83], [-4.44, 6.39, 12.05], [-2.22, 11.07, 12.05], [-2.22, 9.58, 14.27], [-4.44, 8.1, 14.27], [-4.44, 6.39, 16.49], [-2.22, 11.07, 16.49], [-2.22, 9.58, 18.72], [-4.44, 8.1, 18.72], [-4.44, 6.39, 20.94], [-2.22, 11.07, 20.94], [-2.21, 9.56, 23.12], [-4.44, 8.1, 23.19], [-4.46, 6.47, 25.5], [-2.25, 11.18, 25.22], [-2.12, 9.9, 27.48], [-4.29, 8.26, 27.71], [-4.45, 12.33, 8.14], [2.22, 4.46, 7.39], [2.23, 3.25, 9.77], [0.0, 1.75, 9.83], [0.0, 0.0, 12.05], [2.22, 4.68, 12.05], [2.22, 3.19, 14.27], [0.0, 1.71, 14.27], [0.0, 0.0, 16.49], [2.22, 4.68, 16.49], [2.22, 3.19, 18.72], [0.0, 1.71, 18.72], [0.0, 0.0, 20.94], [2.22, 4.68, 20.94], [2.19, 3.15, 23.15], [-0.06, 1.71, 23.15], [4.31, 6.3, 25.3], [2.17, 4.51, 25.45], [1.99, 2.95, 27.72], [-0.24, 1.46, 27.58], [-0.01, 5.94, 8.14], [-2.23, 4.46, 7.39], [-2.22, 3.25, 9.77], [0.0, 8.14, 9.83], [-0.0, 6.39, 12.05], [-2.22, 4.68, 12.05], [-2.22, 3.19, 14.27], [-0.0, 8.1, 14.27], [-0.0, 6.39, 16.49], [-2.22, 4.68, 16.49], [-2.22, 3.19, 18.72], [-0.0, 8.1, 18.72], [-0.0, 6.39, 20.94], [-2.22, 4.68, 20.94], [-2.26, 3.22, 23.17], [0.01, 8.08, 23.17], [0.04, 6.32, 25.37], [-2.26, 4.75, 25.36], [-2.27, 3.14, 27.45], [-0.09, 8.18, 27.42], [-0.04, 2.46, 52.41], [-5.64, 8.83, 52.41], [-8.69, 6.5, 53.08], [-3.36, 9.35, 53.09], [-6.66, 6.75, 51.73], [1.53, 4.17, 51.72], [-1.76, 10.4, 51.48], [-4.67, 11.0, 51.48], [-7.19, 7.64, 49.48], [-3.92, 7.56, 49.48], [-0.81, 0.81, 49.2], [-4.33, 10.12, 49.2], [-5.56, 6.17, 48.14], [-6.47, 9.67, 48.14], [-3.63, 12.11, 47.87], [2.01, 5.83, 47.87], [-0.21, 2.64, 45.87], [-5.85, 8.92, 45.88], [-8.68, 6.47, 45.6], [-3.34, 9.37, 45.6], [-6.55, 6.91, 44.52], [1.42, 4.01, 44.52], [-1.7, 10.74, 44.24], [-4.95, 10.86, 44.24], [-7.17, 7.67, 42.26], [-3.93, 7.55, 42.25], [-0.8, 0.82, 41.97], [-4.34, 10.11, 41.97], [-5.56, 6.17, 40.9], [-6.47, 9.67, 40.9], [-3.63, 12.11, 40.62], [2.01, 5.83, 40.62], [-0.21, 2.64, 38.63], [-5.85, 8.92, 38.63], [-8.68, 6.47, 38.35], [-3.34, 9.37, 38.35], [-6.55, 6.91, 37.27], [1.42, 4.01, 37.27], [-1.7, 10.74, 36.99], [-4.95, 10.86, 36.99], [-7.17, 7.67, 35.01], [-3.93, 7.55, 35.0], [-0.8, 0.82, 34.72], [-4.34, 10.11, 34.72], [-5.54, 6.18, 33.69], [-6.48, 9.69, 33.69], [-3.58, 12.12, 33.47], [1.98, 5.87, 33.32], [-0.22, 2.74, 31.41], [-5.84, 8.7, 31.55], [-8.53, 6.63, 31.26], [-3.31, 9.33, 31.21], [-6.53, 6.93, 29.96], [1.57, 3.93, 30.02], [-1.86, 10.81, 29.71], [-5.03, 10.94, 30.53], [-4.49, 5.65, 52.41], [-1.2, 5.64, 52.41], [-4.24, 3.31, 53.08], [1.08, 6.16, 53.09], [-2.21, 3.56, 51.73], [-2.92, 7.36, 51.72], [2.69, 7.21, 51.48], [-0.23, 7.81, 51.48], [-2.74, 4.45, 49.48], [0.52, 4.37, 49.48], [-5.26, 4.0, 49.2], [0.12, 6.92, 49.2], [-1.12, 2.98, 48.14], [-2.02, 6.47, 48.14], [0.82, 8.92, 47.87], [-2.44, 9.03, 47.87], [-4.66, 5.83, 45.87], [-1.4, 5.72, 45.88], [-4.24, 3.28, 45.6], [1.11, 6.17, 45.6], [-2.11, 3.72, 44.52], [-3.02, 7.21, 44.52], [2.74, 7.55, 44.24], [-0.51, 7.67, 44.24], [-2.73, 4.47, 42.26], [0.52, 4.36, 42.25], [-5.25, 4.02, 41.97], [0.11, 6.91, 41.97], [-1.12, 2.98, 40.9], [-2.02, 6.47, 40.9], [0.82, 8.92, 40.62], [-2.44, 9.03, 40.62], [-4.66, 5.83, 38.63], [-1.4, 5.72, 38.63], [-4.24, 3.28, 38.35], [1.11, 6.17, 38.35], [-2.11, 3.72, 37.27], [-3.02, 7.21, 37.27], [2.74, 7.55, 36.99], [-0.51, 7.67, 36.99], [-2.73, 4.47, 35.01], [0.52, 4.36, 35.0], [-5.25, 4.02, 34.72], [0.11, 6.91, 34.72], [-1.11, 3.0, 33.67], [-2.02, 6.46, 33.61], [0.82, 8.94, 33.35], [-2.4, 8.99, 33.44], [-4.81, 5.83, 31.38], [-1.38, 5.67, 31.34], [-4.25, 3.36, 31.08], [1.13, 6.18, 30.97], [-2.11, 3.69, 29.97], [-3.14, 7.23, 30.01], [2.89, 7.5, 29.84], [-0.61, 7.71, 29.87]], "relaxed_positions_A": [[-4.45, 5.94, 8.14], [-2.23, 10.85, 7.39], [-2.22, 9.63, 9.77], [-4.44, 8.14, 9.83], [-4.44, 6.39, 12.05], [-2.22, 11.07, 12.05], [-2.22, 9.58, 14.27], [-4.44, 8.1, 14.27], [-4.44, 6.39, 16.49], [-2.22, 11.07, 16.49], [-2.22, 9.58, 18.72], [-4.44, 8.1, 18.72], [-4.44, 6.39, 20.94], [-2.22, 11.07, 20.94], [-2.21, 9.57, 23.12], [-4.44, 8.1, 23.19], [-4.46, 6.48, 25.48], [-2.23, 11.17, 25.22], [-2.09, 9.9, 27.49], [-4.27, 8.28, 27.69], [-4.45, 12.33, 8.14], [2.22, 4.46, 7.39], [2.23, 3.25, 9.77], [0.0, 1.75, 9.83], [0.0, 0.0, 12.05], [2.22, 4.68, 12.05], [2.22, 3.19, 14.27], [0.0, 1.71, 14.27], [0.0, 0.0, 16.49], [2.22, 4.68, 16.49], [2.22, 3.19, 18.72], [0.0, 1.71, 18.72], [0.0, 0.0, 20.94], [2.22, 4.68, 20.94], [2.2, 3.15, 23.15], [-0.06, 1.71, 23.16], [4.34, 6.29, 25.29], [2.18, 4.51, 25.44], [2.01, 2.98, 27.7], [-0.21, 1.46, 27.59], [-0.01, 5.94, 8.14], [-2.23, 4.46, 7.39], [-2.22, 3.25, 9.77], [0.0, 8.14, 9.83], [0.0, 6.39, 12.05], [-2.22, 4.68, 12.05], [-2.22, 3.19, 14.27], [0.0, 8.1, 14.27], [0.0, 6.39, 16.49], [-2.22, 4.68, 16.49], [-2.22, 3.19, 18.72], [0.0, 8.1, 18.72], [0.0, 6.39, 20.94], [-2.22, 4.68, 20.94], [-2.26, 3.22, 23.16], [0.01, 8.07, 23.16], [0.05, 6.31, 25.35], [-2.26, 4.76, 25.35], [-2.25, 3.14, 27.43], [-0.06, 8.16, 27.41], [-0.03, 2.46, 52.44], [-5.63, 8.83, 52.44], [-8.68, 6.51, 53.12], [-3.35, 9.36, 53.13], [-6.65, 6.76, 51.77], [1.54, 4.17, 51.76], [-1.75, 10.41, 51.52], [-4.66, 11.01, 51.52], [-7.18, 7.65, 49.52], [-3.91, 7.57, 49.51], [-0.8, 0.81, 49.24], [-4.32, 10.12, 49.23], [-5.55, 6.18, 48.18], [-6.46, 9.67, 48.18], [-3.62, 12.12, 47.91], [2.01, 5.84, 47.91], [-0.2, 2.64, 45.91], [-5.84, 8.92, 45.91], [-8.68, 6.48, 45.63], [-3.33, 9.37, 45.63], [-6.55, 6.92, 44.56], [1.43, 4.02, 44.56], [-1.69, 10.75, 44.28], [-4.94, 10.86, 44.28], [-7.17, 7.67, 42.29], [-3.92, 7.55, 42.29], [-0.79, 0.83, 42.01], [-4.33, 10.11, 42.01], [-5.55, 6.18, 40.93], [-6.46, 9.67, 40.93], [-3.62, 12.12, 40.66], [2.01, 5.84, 40.66], [-0.2, 2.64, 38.66], [-5.84, 8.92, 38.66], [-8.68, 6.48, 38.38], [-3.33, 9.37, 38.38], [-6.55, 6.92, 37.31], [1.43, 4.02, 37.31], [-1.69, 10.75, 37.03], [-4.94, 10.86, 37.03], [-7.17, 7.67, 35.04], [-3.92, 7.55, 35.04], [-0.79, 0.83, 34.76], [-4.33, 10.11, 34.76], [-5.52, 6.18, 33.71], [-6.46, 9.7, 33.71], [-3.56, 12.12, 33.52], [1.98, 5.87, 33.34], [-0.24, 2.73, 31.41], [-5.84, 8.69, 31.55], [-8.56, 6.64, 31.32], [-3.32, 9.33, 31.24], [-6.58, 6.91, 29.98], [1.55, 3.95, 30.04], [-1.86, 10.79, 29.71], [-5.04, 10.95, 30.54], [-4.48, 5.66, 52.44], [-1.19, 5.64, 52.44], [-4.23, 3.31, 53.12], [1.09, 6.16, 53.13], [-2.2, 3.56, 51.77], [-2.91, 7.36, 51.76], [2.7, 7.21, 51.52], [-0.22, 7.81, 51.52], [-2.74, 4.45, 49.52], [0.53, 4.37, 49.51], [-5.25, 4.01, 49.24], [0.12, 6.93, 49.23], [-1.11, 2.98, 48.18], [-2.01, 6.48, 48.18], [0.83, 8.92, 47.91], [-2.43, 9.03, 47.91], [-4.65, 5.84, 45.91], [-1.39, 5.73, 45.91], [-4.23, 3.28, 45.63], [1.12, 6.18, 45.63], [-2.1, 3.72, 44.56], [-3.01, 7.21, 44.56], [2.75, 7.55, 44.28], [-0.5, 7.67, 44.28], [-2.72, 4.48, 42.29], [0.53, 4.36, 42.29], [-5.24, 4.02, 42.01], [0.12, 6.92, 42.01], [-1.11, 2.98, 40.93], [-2.01, 6.48, 40.93], [0.83, 8.92, 40.66], [-2.43, 9.03, 40.66], [-4.65, 5.84, 38.66], [-1.39, 5.73, 38.66], [-4.23, 3.28, 38.38], [1.12, 6.18, 38.38], [-2.1, 3.72, 37.31], [-3.01, 7.21, 37.31], [2.75, 7.55, 37.03], [-0.5, 7.67, 37.03], [-2.72, 4.48, 35.04], [0.53, 4.36, 35.04], [-5.24, 4.02, 34.76], [0.12, 6.92, 34.76], [-1.11, 2.99, 33.7], [-2.0, 6.47, 33.65], [0.83, 8.95, 33.36], [-2.39, 9.0, 33.46], [-4.81, 5.82, 31.37], [-1.41, 5.68, 31.34], [-4.25, 3.36, 31.1], [1.11, 6.18, 30.98], [-2.11, 3.69, 29.98], [-3.14, 7.24, 30.03], [2.88, 7.48, 29.83], [-0.62, 7.72, 29.85]], "largest_force_eV_per_A": 0.026}, "notes_on_the_results": {"warnings": ["Spin–orbit coupling may close or invert InGaSb₂'s gap, so its edges may be out by a few tenths of an eV.", "The comparison with measurements had no search of the whole zone, and took every spin–orbit shift from r²SCAN, so it doesn't test how the edges of InGaSb₂ and ZnAs are found here."]}, "run_times": ["structure search with the learned potential PET-MAD and D3 (172 atoms): 187 s on 16 vCPUs (AMD EPYC).", "r²SCAN+rVV10 potentials and edges of a bulk crystal in our DFT code, 2 runs (4 to 16 atoms): 4 to 7 s each on 16 vCPUs (AMD EPYC).", "HSE06 band edges of a bulk crystal in our DFT code, 2 runs (4 to 16 atoms): 6 to 13 s each on 16 vCPUs (AMD EPYC).", "r²SCAN+rVV10 relaxation of a slab in our DFT code, 5 runs (60 to 172 atoms): 46 to 710 s each on 16 vCPUs (AMD EPYC, Intel Xeon).", "r²SCAN+rVV10 single point of a slab in our DFT code, 5 runs (60 to 172 atoms): 37 to 672 s each on 16 vCPUs (AMD EPYC, Intel Xeon).", "HSE06 band edges of InGaSb₂, at listed points and over the zone, in our DFT code (4 atoms): 8 s on 16 vCPUs (AMD EPYC).", "HSE06 band edges of InGaSb₂ over the zone, without and with spin–orbit coupling, each started from r²SCAN, in our DFT code (4 atoms): 70 s on 16 vCPUs (Intel Xeon).", "HSE06 band edges of ZnAs, at listed points and over the zone, in our DFT code (16 atoms): 15 s on 16 vCPUs (AMD EPYC)."]}